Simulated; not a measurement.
{"formula": "Ba8In3", "space_group": "P-1", "property": "magnetic ordering temperature, exchange couplings and magnons", "method": {"name": "r²SCAN linear response, with a classical Monte Carlo", "program": "The DFT code and UppASD 6.0.2"}, "notes": ["The spins are turned slightly, with all the electrons free to relax, and the energy is mapped on E = −Σ J e·e over pairs of unit vectors, so a positive J favours parallel spins.", "The Curie–Weiss temperature is much rougher than an ordering temperature, and can have the wrong sign where couplings compete.", "A coupling's neighbours are the number of such pairs that an atom of its first site has, on average.", "An element's sites are numbered as they come in the structure."], "caution": "Some of these results are doubtful; see the notes after them.", "structure": {"cell": {"a": 10.76, "b": 10.76, "c": 10.846, "alpha": 70.13, "beta": 79.34, "gamma": 60.11}, "sites": [["Ba", "2i", 0.0207, 0.0978, 0.6474], ["Ba", "2i", 0.0495, 0.6212, 0.1121], ["Ba", "2i", 0.1252, 0.645, 0.6994], ["Ba", "2i", 0.2937, 0.0047, 0.1111], ["Ba", "2i", 0.3315, 0.2095, 0.7019], ["Ba", "2i", 0.3328, 0.2038, 0.3495], ["Ba", "2i", 0.3469, 0.7309, 0.8956], ["Ba", "2i", 0.403, 0.5634, 0.3336], ["In", "1a", 0, 0, 0], ["In", "1g", 0, 0.5, 0.5], ["In", "2i", 0.3403, 0.8338, 0.5027], ["In", "2i", 0.3387, 0.3386, 0.97]], "relaxed_in": "r²SCAN", "starting_structure": "a guess, made by putting other elements into another crystal's structure, and relaxing or resizing it with learned potentials"}, "values": {"curie_temperature_K": 78, "mean_field_temperature_K": 89, "curie_weiss_temperature_K": 88, "model_keeps_the_order": true, "magnon_bandwidth_meV": null, "mean_spins_by_hirshfeld_partitioning_μB": {"In1": 0.19, "In3": 0.11, "In4": 0.15}, "chief_couplings": [{"pair": "In3–In4", "distance_Å": 5.93, "neighbours": 1, "J_meV": 0.55}, {"pair": "In3–In4", "distance_Å": 5.98, "neighbours": 1, "J_meV": 0.66}, {"pair": "In1–In4", "distance_Å": 6.18, "neighbours": 2, "J_meV": 2.06}, {"pair": "In1–In4", "distance_Å": 6.22, "neighbours": 2, "J_meV": 2.17}, {"pair": "In1–In4", "distance_Å": 6.27, "neighbours": 2, "J_meV": 1.76}, {"pair": "In1–In3", "distance_Å": 6.2, "neighbours": 2, "J_meV": 1.48}, {"pair": "In1–In3", "distance_Å": 6.37, "neighbours": 2, "J_meV": 0.92}, {"pair": "In4–In4", "distance_Å": 6.16, "neighbours": 1, "J_meV": 1.11}]}, "ground_state": {"method": "r²SCAN", "program": "dft", "energy_above_hull_meV_per_atom": 7, "magnetic_order": "ferromagnetic", "kind_of_order_is_decided_in_this_method": false}, "notes_on_the_results": {"notes": ["No d or f shell in it has a moment of over 0.25 μB, so the model takes the atoms with the largest moments for its spins. Such moments needn't act as rigid spins, so its temperatures may be far off.", "In this calculation it is a metal. The moments on Ba1 (0.13 μB), Ba2 (0.16 μB), Ba3 (0.20 μB), Ba4 (0.17 μB), Ba5 (0.17 μB), Ba6 (0.16 μB), Ba7 (0.18 μB) and Ba8 (0.19 μB) count as induced, and not as spins. Induced moments are by Hirshfeld's partitioning. The spins of In1, In3 and In4 are given the atoms' own moments, by Hirshfeld's partitioning, since the DFT code's figure for the moment that turns with each is much smaller, or of the other sign. The magnons depend on that choice, and are rough.", "All of one atom's couplings add up to: In1 +35.4, In3 +14.9, In4 +19.4 meV. The model fades them out between 12 and 24 Å, and each sum is of the faded ones, though the chief couplings are given whole. Couplings that aren't listed change these sums markedly.", "In the model this order is stable against every small turn, so no spiral, canting or other order lies lower.", "Moments this small change their size as they turn, which the model leaves out, so the temperatures may be wrong by a factor of two or more.", "Magnons, by UppASD's linear spin-wave theory without anisotropy: the stiffness D of ħω = Dq² is 1610 meV Å², the geometric mean of three principal values that run from 1300 to 1900. That is an exchange stiffness A of 1.3 pJ/m. The stiffness is for the crystal's own net moment, which is 2.86 times the sum of the model's spins. With the two so far apart, neither stiffness is given as a value. Their bandwidth isn't given, since the model's spins hold under half of the crystal's moment. The higher magnons would be broadened by the electrons' spin flips. The model holds these small moments at a fixed size, so its magnons may be far off.", "The response is on a k-mesh of 100 points, with a smearing of 0.1 eV.", "A metal's distant couplings converge slowly. In our test on 142 metals of up to 16 atoms, by the force theorem, a k-mesh 1.5 times as fine, with the couplings faded out by 36 Å, changed the mean-field temperature by a median 1%. It changed those stiffnesses and magnon speeds that we would give as values by a median 3%, and one in ten by over 14%, and it reversed the order's stability against small turns in 9 of the metals.", "The remaining notes are on the crystal's structure and ground state.", "The magnetic order is undecided, since the lowest states are too close to rank with confidence. DFT often gives a metal weak moments that the real one lacks, so this one's may not be real."]}, "run_times": {"this_property": ["r²SCAN single point (22 atoms, 3×3×3 k-mesh, spin-polarised, light settings): 28 s on 16 vCPUs (AMD EPYC).", "r²SCAN single point with exchange couplings (22 atoms, 100 k-points, spin-polarised): 22 min on 60 vCPUs (Intel Xeon).", "UppASD, classical Heisenberg Monte Carlo temperature scan with the model's ground state and spin waves (5 spins and 693 couplings per cell, supercells of some thousands of spins): 2.6 min on 2 vCPUs (AMD EPYC).", "Together these used 22 vCPU-hours."]}}